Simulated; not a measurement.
{"formula": "TlScP2Se7", "space_group": "C2", "property": "effective masses", "method": {"name": "r²SCAN+rVV10 without spin–orbit coupling or phonons, as the bare bands' conductivity masses, averaged over each edge's carriers at 300 K", "program": "The DFT code and BoltzTraP2 26.3.1", "known_error": "In our tests against HSE06 with spin–orbit coupling, r²SCAN's mean masses were 8% off for the electrons of 12 semiconductors and 13% off for the holes of nine, which were mostly too light."}, "notes": ["A carrier's mass is the harmonic mean over directions.", "The distance to the next band is the least at one k-point, among the states within 0.1 eV of the edge.", "Spin–orbit coupling on its heavy atoms can change the masses markedly.", "Coordinates of k are in the reciprocal axes of the conventional cell.", "The remaining notes are on the crystal's structure and ground state.", "The gap in r²SCAN+rVV10 is typically 20 to 30% too narrow, by our tests."], "caution": "Some of these results are doubtful; see the notes after them.", "values": {"electron_mass_mₑ": 0.54, "electron_masses_by_direction_mₑ": {"normal to the bc plane": 0.32, "along b": 0.47, "along c": 3.6}, "electron_density_of_states_mass_mₑ": 1.1, "effective_density_of_conduction_states_at_300_K_per_cm3": 3e+19, "conduction_bottom_at": "near k = (0.04, 0, −0.15)", "distance_to_the_next_conduction_band_eV": 0.4, "hole_mass_mₑ": 1.3, "hole_masses_by_direction_mₑ": {"along [101]": 0.58, "along b": 2.6, "at 17° from [10−1]": 6.8}, "hole_density_of_states_mass_mₑ": 2.9, "effective_density_of_valence_states_at_300_K_per_cm3": 1.2e+20, "valence_top_at": "Γ", "distance_to_the_next_valence_band_eV": 0.05}, "structure": {"cell": {"a": 9.155, "b": 10.287, "c": 6.724, "beta": 100.4}, "sites": [["Tl", "2a", 0, 0, 0], ["Sc", "2b", 0, 0.5718, 0.5], ["P", "4c", 0.2021, 0.9241, 0.5873], ["Se", "2b", 0, 0.06, 0.5], ["Se", "4c", 0.1479, 0.7545, 0.7569], ["Se", "4c", 0.1557, 0.5519, 0.2024], ["Se", "4c", 0.1981, 0.3898, 0.6784]], "relaxed_in": "r²SCAN+rVV10", "starting_structure": "a guess, made by putting other elements into another crystal's structure, and relaxing or resizing it with learned potentials"}, "ground_state": {"method": "r²SCAN+rVV10", "program": "dft", "energy_above_hull_meV_per_atom": 0, "magnetic_order": "none"}, "notes_on_the_results": {"notes": ["The conduction band comes within 0.02 eV of its bottom at Γ too.", "With spin–orbit coupling the valence top is at a point near k = (0.25, 0, −0.22), so the holes' masses may differ from these."]}, "run_times": {"this_property": ["r²SCAN+rVV10 single point with band energies, 6 runs (11 atoms, 36 k-points): from 9 s (bands at 186 k-points) to 54 s (bands at 320 k-points) on 16 vCPUs, summing to 2.5 min.", "r²SCAN+rVV10 single point with band energies (11 atoms, 36 k-points, bands at 1 k-point): 20 s on 4 vCPUs (Intel Xeon).", "BoltzTraP2, band interpolation and Boltzmann transport (11 atoms, 7 bands, 760 irreducible k-points): 31 s on 4 vCPUs (Intel Xeon).", "Together these used 44 vCPU-minutes."]}}